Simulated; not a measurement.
{"formula": "KAcTe2O8", "space_group": "C2/m", "property": "Bader charges", "method": {"name": "r²SCAN, with Bader's analysis of the density", "program": "our DFT code", "known_error": "In our tests on over 100 crystals, our DFT code's and VASP's mean charges of an element differed by 0.01 e in the median, and by about 0.3 e at most, in perchlorates, where our DFT code's match a calculation with all the electrons."}, "notes": ["Sites are numbered by element in the order of the structure's list, and are given only where an element's atoms differ by 0.05 e or more.", "A Bader charge is not an oxidation state: in a salt it's usually smaller, and in an alloy it also counts how the atoms share the space.", "Our own script averages the atoms' charges, and gives any maximum of the density on a bond between two like atoms of a non-metal or metalloid to those atoms.", "The values leave out spin–orbit coupling.", "The remaining notes are on the crystal's structure and ground state.", "The gap in r²SCAN is typically 20 to 30% too narrow, by our tests."], "values": {"mean_charges_e": {"K": 0.89, "Ac": 2.43, "Te": 3.34, "O": -1.25}, "charges_of_unlike_sites_e": {"O1": -1.3, "O2": -1.2, "O3": -1.25, "O4": -1.27, "O5": -1.23}, "mean_basin_volumes_Å3": {"K": 20.5, "Ac": 21.4, "Te": 9.2, "O": 15.6}}, "structure": {"cell": {"a": 10.788, "b": 11.033, "c": 7.623, "beta": 125.43}, "sites": [["K", "4i", 0.1858, 0, 0.5316], ["Ac", "4g", 0, 0.2118, 0], ["Te", "4h", 0, 0.3455, 0.5], ["Te", "4i", 0.2904, 0, 0.0602], ["O", "4i", 0.0795, 0, 0.9018], ["O", "4i", 0.4823, 0, 0.6533], ["O", "8j", 0.0554, 0.2442, 0.3676], ["O", "8j", 0.1776, 0.3763, 0.0706], ["O", "8j", 0.2106, 0.379, 0.7381]], "relaxed_in": "r²SCAN", "starting_structure": "a guess, made by putting other elements into another crystal's structure, and relaxing or resizing it with learned potentials"}, "ground_state": {"method": "r²SCAN", "program": "our DFT code", "energy_above_hull_meV_per_atom": 0, "magnetic_order": "none"}, "run_times": {"this_property": ["Our DFT code, r²SCAN single point with Bader charges (24 atoms, 120 k-points): 40 s on 16 vCPUs (Intel Xeon)."]}}